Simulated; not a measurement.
{"reaction": "HfFI3 + HI → HfI4 + HF", "what": "Protolysis in the gas: the I of HI takes the place of F on Hf, and that leaves with its H.", "about": "One reaction of two uncharged molecules in the gas. The first is a precursor for atomic layer or chemical vapour deposition, a fragment of one or the product of its earlier exchanges, and the other a co-reactant, etchant, by-product or radical that it may meet. Such reactions run where doses overlap, and are only analogues of those on a surface. The reaction was listed by rule, so the same pair may react faster in another way, and its molecules may never have been made. Each is taken as a monomer, though some, such as BH3 and many of Al's, dimerise. Formulas show which atoms are joined, and no multiple bonds.", "method": {"program": "PySCF 2.15.1, in Gaussian basis sets with density fitting. Elements beyond Kr have scalar-relativistic core potentials, and lighter ones no relativity.", "search": "The learned potential OrbMol-v2 searched each molecule's shapes, conformers and spins. It sought the path from random guesses with the bonds half made, and by drawing the free molecules together, and followed each saddle down on both sides. Isomers of one complex are taken to interconvert freely.", "structures": "The lowest few forms of each molecule and the lowest path's saddles were relaxed in ωB97X-D3(BJ), in def2-TZVP with def2-SVP on C and H. So were that path's intermediates, and the reactants' complex and the deepest one where the potential binds them by over 34 kJ/mol, in one whole spin. That functional also gave the harmonic vibrations (by finite differences), the dipoles, the Mayer bond orders and the Hirshfeld charges, whose free atoms are spherical, spin-restricted Hartree–Fock ones.", "energies": "Single points on those structures in def2-TZVPD, with no counterpoise correction. ωB97M-V is the main method, and each molecule has the spin that is lowest in it. Open shells are unrestricted, and so is a singlet saddle, pair's complex or molecule with a partly filled d shell, where ωB97X-D3(BJ) finds that lower. Those states were tested for stability only in that functional, from which the others start. The d⁰ molecules of Cr, Ru and Os were tested too, unless a doubt says otherwise, but are taken as open shells only where all four functionals prefer that by 8 kJ/mol or more, since exact exchange favours it. Other singlet molecules are restricted and untested. r²SCAN has no exact exchange, and usually puts barriers too low. Spin–orbit coupling is left out, but for the levels of free O, OH and halogen atoms, which are from separate first-order PBE0 runs in our DFT code.", "CCSD(T)": "On restricted Hartree–Fock orbitals with a frozen core, in def2-TZVPP, plus MP2's change on going to def2-QZVPP. It isn't extrapolated to a complete basis. Transition metals' outer s and p shells, and the d shells of Ga to Br and In to I, are correlated in these valence bases with no counterpoise correction, which overbinds their saddles and complexes (by up to 26 kJ/mol, or 39%, in a few tests in MP2).", "thermal_terms": "Ideal gases at 1 bar, of rigid rotors with unscaled harmonic vibrations, each in one conformer. The entropy of modes under about 100 cm⁻¹ is damped by Grimme's formula. All the methods share these terms.", "rates": "Transition-state theory from the free reactants over each saddle, with Eckart's tunnelling. That is in series with their meeting, as hard spheres 5 Å across, and with the products' parting, by detailed balance with such a meeting (or for a single product, with its falling apart at kT/h). They're forward rates, in the limit of high pressure, with any complex in a steady state. An error of 10 kJ/mol changes one eightfold at 300 °C. The shared entropies' error can be tenfold too, and isn't in the spread."}, "known_errors": ["Against measurements on small molecules, ωB97M-V missed three of our five marks. Its reaction enthalpies are off by 7 kJ/mol on average (8%) in 27 cases with no transition metal, which passed, and by 20 (24%) in 14 with one, which missed. Its 16 rates of abstraction are off threefold on average, which passed. Its 12 other rates are off twentyfold, and their changes between like cases by 106%, which missed. The worst are its only two of transition metals: Ti(NMe2)4 with NH3 is ten million times too slow, for no known reason, and Fe(CO)4 with H2, which changes spin, 20,000 times too fast. Its 20 activation energies are off by 7 kJ/mol (42%), which missed. In that order CCSD(T), which lacks that Ti case, is off by 6%, 16%, elevenfold, eightfold and 21%. Four more cases have no calculated rate. Nearly all the rates are of silanes and germanes, and none is of Mo, W, Ru, Rh or Ir, nor of an exchange between centres, a silylation, an addition to an oxo or a transfer of O.", "In 47 random cases with a rate, most of them small, a separate search from other random starts gave one over ten times higher in 1 (2%), by 300,000 times, and over ten times lower in 2.", "DFT refines only the potential's lowest saddle for a stage, unless that fails. "], "molecules": {"HfFI3": {"spin": "singlet", "reacting_bonds": ["Hf–F 1.88 Å, order 1.08"], "charges_e": ["Hf +0.55"], "dipole_D": 0.47, "symmetry_number": 3}, "HI": {"spin": "singlet", "reacting_bonds": ["H–I 1.61 Å, order 0.99"], "dipole_D": 0.51, "symmetry_number": 1}, "HfI4": {"spin": "singlet", "reacting_bonds": ["Hf–I 2.64 Å, order 1.26"], "charges_e": ["Hf +0.39"], "dipole_D": 0.0, "symmetry_number": 12}, "HF": {"spin": "singlet", "reacting_bonds": ["H–F 0.93 Å, order 0.97"], "dipole_D": 1.9, "symmetry_number": 1}}, "reaction_enthalpy_at_298_K_kJ_mol": {"ωB97M-V": 43.8, "PW6B95-D3(BJ)": 31.3, "PBE0-D3(BJ)": 28.7, "r²SCAN-D4": 44.4, "CCSD(T)": 27.7, "range": "16.7 kJ/mol, 47% of their mean size", "signs": "agree"}, "of_which_zero_point_kJ_mol": 6.5, "reaction_entropy_at_298_K_J_mol_K": -24.1, "ωB97M-V_reaction_free_energy_at_1_bar_kJ_mol": {"100 °C": 53.3, "200 °C": 56.4, "300 °C": 59.5, "400 °C": 62.8}, "paths": [{"whole_spin": "singlet", "tries": 216, "path": "The lowest found. A lower one may exist.", "stages": [{"saddle_between": "the reactants' complex and the products' complex, by descents in DFT", "imaginary_mode_cm-1": "703i", "enthalpy_over_the_free_reactants_at_298_K_kJ_mol": {"ωB97M-V": 47.9, "PW6B95-D3(BJ)": 39.3, "PBE0-D3(BJ)": 33.2, "r²SCAN-D4": 36.8, "CCSD(T)": 40.7, "range": "14.7 kJ/mol, 37% of their mean size", "signs": "agree"}, "of_which_zero_point_kJ_mol": -1.0, "entropy_at_298_K_J_mol_K": -148.9, "parting": ["Hf–F 2.07 Å, order 0.61", "H–I 1.80 Å, order 0.62"], "forming": ["Hf–I 2.97 Å, order 0.55", "H–F 1.26 Å, order 0.31"], "charge_on_the_first_reactants_atoms_e": -0.08, "structure_Å": "Hf 0.00 0.00 0.00; F -0.48 1.87 0.74; I -1.77 -1.52 -1.25; I 1.22 1.14 -2.07; I 1.97 -1.47 0.99; I -1.52 -0.18 2.55; H -1.06 1.36 1.74"}]}], "rates": {"°C": [100, 200, 300, 400], "log10_rate_constant_cm3_per_molecule_and_s": {"ωB97M-V": [-20.9, -19.4, -18.4, -17.7], "PW6B95-D3(BJ)": [-19.6, -18.4, -17.6, -17.0], "PBE0-D3(BJ)": [-18.8, -17.8, -17.1, -16.5], "r²SCAN-D4": [-19.4, -18.2, -17.5, -16.9], "CCSD(T)": [-19.8, -18.6, -17.7, -17.1], "range": [2.1, 1.6, 1.3, 1.2]}, "ωB97M-V_log10_chance_per_collision": [-11.2, -9.8, -8.8, -8.2], "ωB97M-V_limited_at_300_°C_by": "a saddle", "ωB97M-V_tunnelling_factor_at_the_highest_saddle": [1.4, 1.2, 1.1, 1.1]}, "run_times": ["search over shapes, conformers and spins, with the learned potential OrbMol-v2, 4 runs (2 to 5 atoms): 7 to 18 s each on 4 vCPUs (AMD EPYC, Intel Xeon).", "ωB97X-D3(BJ) relaxations and vibrations, and single points in four functionals, in PySCF, 2 runs (5 atoms): 264 to 308 s each on 8 vCPUs (AMD EPYC).", "ωB97X-D3(BJ) relaxations and vibrations, and single points in four functionals, in PySCF, 2 runs (2 atoms): 10 to 11 s each on 4 vCPUs (AMD EPYC).", "search for a reaction's path, with the learned potential OrbMol-v2, 2 runs (7 atoms): 123 to 231 s each on 16 vCPUs (AMD EPYC).", "ωB97X-D3(BJ) saddle search and vibrations, and single points in four functionals, in PySCF (7 atoms): 1,897 s on 8 vCPUs (AMD EPYC).", "CCSD(T) in a triple-zeta basis, and MP2 in that and a quadruple-zeta one, in PySCF, 3 runs (5 to 7 atoms): 762 to 4,134 s each on 16 vCPUs (AMD EPYC).", "CCSD(T) in a triple-zeta basis, and MP2 in that and a quadruple-zeta one, in PySCF, 2 runs (2 atoms): 4 to 5 s each on 4 vCPUs (AMD EPYC)."]}